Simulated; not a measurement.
{"material": "R-3m NaTlO₂(10-11) on Ibam SiSe₂(100)", "family": "junctions of semiconductors and insulators", "design": {"substrate": "SiSe2", "film": "NaTlO2", "fit": 1}, "method": "One abrupt interface between two stoichiometric slabs in vacuum, at 0 K, with the film strained to the substrate. Indices are on the axes of each space group's standard setting. Each crystal was relaxed beforehand in r²SCAN+rVV10 in VASP. The learned potential PET-MAD ranked its faces and endings, and with D3 chose the arrangement, and but for magnetic metals and some other magnets set the film's thinning and inner displacements and each slab's far face, which DFT holds as they are. r²SCAN+rVV10 in our DFT code (PAW, 480 eV, dipole correction) relaxed up to 6 Å on each side of the interface, and the same atoms of each slab alone, for up to three pairs of endings. The values are those of the pair with the highest work of separation less the cost of its two cuts, which is the potential's less what the bare slabs gain in DFT. Band edges are those of the unstrained bulk crystals in HSE06, plus any spin–orbit shift from r²SCAN in VASP, lined up by the atoms' potentials in each slab's middle, and followed to the interface along any field there.", "check_against_measurements": {"summary": "The valence offsets were compared with published measurements on 103 pairs, whatever face was measured, and the conduction offsets on 40, many of them derived from measured gaps. They were 0.91 and 0.93 eV off (root mean square). Half of the valence offsets were within 0.38 eV, but 19 missed by over 1 eV, and the worst by 3.9 eV. Sorted afterwards, those with a face that is said to be made neutral by a partly filled plane, or with a warning of a field, did no better than predicting no change, and those with a gap of over 6 eV were about 1.2 eV off. The work and the dipole are unchecked. About a fifth of the library was added after this comparison: most of its magnets, ordered alloys and semimetals, every crystal of over 24 atoms, and those with Pr, Nd or a noble gas.", "properties": {"valence offset": {"bar": "missed, with a mean error in a change of 0.92 eV, against a bar of 0.35 and 1.76 for predicting no change", "least_change_taken_as_resolved": "0.95 eV"}, "conduction offset": {"bar": "missed, with a mean error in a change of 0.70 eV, against a bar of 0.35 and 1.42 for predicting no change", "least_change_taken_as_resolved": "0.95 eV"}}}, "known_limit": "Our DFT code often warns that a k-mesh, which is shifted off Γ, lacks the crystal's symmetry. For 107 bulk crystals with that warning, the HSE06 gaps were within 0.1 eV of VASP's. Its effect on the slabs is untested.", "warnings": ["Nothing tests how far the two crystals would react in time, or whether this interface could be grown. Other faces, endings or oxygen contents can give very different values."], "caution": "Some of these results are doubtful; see the notes after them.", "substrate": {"formula": "SiSe2", "space_group": "Ibam", "lattice_lengths_A": [6.008, 9.642, 5.851], "face": "(100)", "cells_in_the_ending": 1, "outer_planes_before_relaxing": "Se₂, Si₂ at 1.3 Å, Se₂ at 2.6 Å", "on_the_relaxed_bare_face": "each element's outermost atom lies at a depth of 0.0 Å for Se and 1.3 Å for Si", "hse06_gap_eV": 2.66, "r2scan_rvv10_gap_without_spin_orbit_coupling_eV": 2.04, "spin_orbit_coupling_included": true, "bare_ionisation_energy_eV": 6.21, "bare_electron_affinity_eV": 3.55}, "film": {"formula": "NaTlO2", "space_group": "R-3m", "lattice_lengths_A": [3.357, 3.357, 16.242], "face": "(10-11)", "cells_in_the_ending": 2, "outer_planes_before_relaxing": "Na, O₂ at 0.7 Å, Tl₂ at 1.4 Å, O₂ at 2.2 Å", "on_the_relaxed_bare_face": "each element's outermost atom lies at a depth of 0.0 Å for Na, 0.5 Å for O and 1.2 Å for Tl", "note": "The lattice lengths are the unstrained crystal's, and the bare levels the strained film's.", "hse06_gap_eV": 1.83, "r2scan_rvv10_gap_without_spin_orbit_coupling_eV": 1.05, "spin_orbit_coupling_included": true, "bare_ionisation_energy_eV": 5.62, "bare_electron_affinity_eV": 3.8}, "fit": "6 cells of NaTlO₂(10-11) on 2 of SiSe₂(100), with [01-1-1] along [001], in 112.8 Å² and 264 atoms; the film is strained by +1.8% and +0.0% in the plane and −0.3% along its normal", "values": {"valence_offset_eV": 0.32, "conduction_offset_eV": -0.51, "work_of_separation_J_per_m2": 0.2, "shortest_distance_across_A": 2.79, "interface_dipole_eV": -0.27, "alignment": "straddling (type I), with the lower conduction edge in NaTlO₂ and the higher valence edge in NaTlO₂"}, "standard_errors": {}, "definitions": {"valence_offset_eV": "The film's valence edge less the substrate's.", "conduction_offset_eV": "The film's conduction edge less the substrate's.", "work_of_separation_J_per_m2": "The energy to part the interface into two relaxed slabs, with the film still strained.", "shortest_distance_across_A": "The shortest distance between an atom of the substrate and one of the film.", "interface_dipole_eV": "How far joining raises the film's levels against the substrate's, from where a common vacuum level puts them."}, "search": ["the learned potential PET-MAD, with D3's dispersion, relaxed 32 placings, and has a work of separation of 0.23 J/m² for this one", "SiSe₂ ends, before relaxing and in one cell of its face, in Se₂, Si₂ at 1.3 Å, Se₂ at 2.6 Å", "NaTlO₂(10-11) is made neutral by a partly filled outer plane, and ends, before relaxing and in 2 cells of its face, in Na, O₂ at 0.7 Å, Tl₂ at 1.4 Å, O₂ at 2.2 Å"], "other_endings": [], "bonding": "shortest distance across 2.79 Å (O–Se, the film's atom first); contacts within 1.17 times their covalent radii and 0.7 Å of both atoms' shortest: Na–Se 3.5 per nm² at 2.98–3.34 Å", "structure": {"cell_A": [[5.851, 0.0, 0.0], [0.0, 19.283, 0.0], [0.0, 0.0, 56.0]], "symbols": "Se Se Si Si Se Se Se Se Si Si Se Se Se Se Si Si Se Se Se Se Si Si Se Se Se Se Si Si Se Se Se Se Si Si Se Se Se Se Si Si Se Se Se Se Si Si Se Se Se Se Si Si Se Se Se Se Si Si Se Se Se Se Si Si Se Se Se Se Si Si Se Se Na O O Tl Tl O O Na Na O O Tl Tl O O Na Na O O Tl Tl O O Na Na O O Tl Tl O O Na Na O O Tl Tl O O Na Na O O Tl Tl O O Na Na O O Tl Tl O O Na Na O O Tl Tl O O Na Na O O Tl Tl O O Na Na O O Tl Tl O O Na Na O O Tl Tl O O Na Na O O Tl Tl O O Na Na O O Tl Tl O O Na Na O O Tl Tl O O Na Na O O Tl Tl O O Na Na O O Tl Tl O O Na Na O O Tl Tl O O Na Na O O Tl Tl O O Na Na O O Tl Tl O O Na Na O O Tl Tl O O Na Na O O Tl Tl O O Na Na O O Tl Tl O O Na Na O O Tl Tl O O Na Na O O Tl Tl O O Na", "substrate_atoms": 72, "positions_from_the_learned_potential_A": [[0.01, 3.61, 6.94], [2.93, 6.03, 6.96], [4.4, 4.81, 8.21], [1.47, 4.81, 8.22], [0.01, 6.03, 9.47], [2.94, 3.58, 9.46], [2.92, 8.45, 10.01], [5.85, 1.19, 10.01], [1.46, 0.0, 11.3], [4.39, 19.28, 11.3], [2.93, 1.2, 12.57], [0.0, 8.45, 12.57], [0.0, 3.62, 13.01], [2.93, 6.02, 13.01], [4.39, 4.82, 14.29], [1.46, 4.82, 14.29], [0.0, 6.02, 15.58], [2.93, 3.62, 15.58], [2.93, 8.45, 16.02], [0.0, 1.2, 16.02], [1.46, 0.0, 17.3], [4.39, 0.0, 17.3], [2.93, 1.2, 18.58], [0.0, 8.45, 18.58], [0.0, 3.62, 19.02], [2.93, 6.02, 19.02], [4.4, 4.83, 20.29], [1.47, 4.82, 20.29], [0.01, 6.01, 21.58], [2.94, 3.65, 21.6], [2.78, 8.51, 21.82], [0.22, 1.6, 22.67], [1.69, 0.18, 23.68], [4.58, 0.16, 23.64], [3.14, 1.06, 25.18], [5.69, 8.37, 24.33], [0.01, 13.26, 6.94], [2.93, 15.67, 6.96], [4.4, 14.46, 8.21], [1.47, 14.45, 8.22], [0.01, 15.67, 9.47], [2.94, 13.22, 9.46], [2.92, 18.1, 10.01], [5.85, 10.83, 10.01], [1.46, 9.64, 11.3], [4.39, 9.64, 11.3], [2.93, 10.84, 12.57], [0.0, 18.09, 12.57], [0.0, 13.27, 13.01], [2.93, 15.66, 13.01], [4.39, 14.46, 14.29], [1.46, 14.46, 14.29], [0.0, 15.66, 15.58], [2.93, 13.27, 15.58], [2.93, 18.09, 16.02], [0.0, 10.84, 16.02], [1.46, 9.64, 17.3], [4.39, 9.64, 17.3], [2.93, 10.84, 18.58], [0.0, 18.09, 18.58], [0.0, 13.27, 19.02], [2.93, 15.66, 19.02], [4.38, 14.46, 20.29], [1.46, 14.47, 20.29], [5.84, 15.66, 21.57], [2.92, 13.3, 21.6], [3.1, 18.44, 22.22], [5.65, 11.01, 22.01], [1.28, 9.66, 23.1], [4.22, 9.66, 23.17], [2.72, 10.76, 24.51], [0.2, 18.0, 24.64], [5.73, 18.66, 49.06], [2.76, 14.22, 48.5], [1.8, 17.61, 48.54], [3.3, 16.22, 47.86], [2.54, 0.24, 47.78], [4.36, 18.27, 47.22], [5.23, 15.12, 47.09], [1.52, 13.96, 46.4], [0.53, 17.13, 46.42], [2.58, 16.04, 45.67], [1.65, 19.22, 45.66], [3.47, 18.03, 44.98], [4.42, 14.83, 44.97], [0.42, 13.61, 44.26], [5.28, 16.84, 44.26], [1.52, 15.7, 43.55], [0.54, 18.92, 43.55], [2.62, 17.78, 42.86], [3.59, 14.56, 42.86], [3.47, 0.51, 42.12], [4.45, 16.58, 42.12], [0.43, 15.39, 41.39], [5.3, 18.6, 41.39], [1.53, 17.46, 40.7], [2.5, 14.25, 40.7], [2.63, 0.25, 40.0], [3.6, 16.32, 40.0], [5.44, 15.12, 39.27], [4.46, 18.34, 39.27], [0.44, 17.14, 38.54], [1.41, 13.93, 38.54], [1.54, 19.22, 37.85], [2.51, 16.0, 37.85], [4.59, 14.86, 37.15], [3.62, 18.07, 37.15], [5.45, 16.88, 36.42], [0.57, 13.67, 36.42], [0.45, 18.9, 35.69], [1.42, 15.69, 35.69], [3.5, 14.55, 34.99], [2.53, 17.76, 34.99], [4.6, 16.62, 34.3], [5.58, 13.4, 34.3], [5.46, 18.64, 33.57], [0.58, 15.42, 33.57], [2.41, 14.23, 32.84], [1.44, 17.44, 32.84], [3.51, 16.3, 32.14], [2.54, 0.23, 32.14], [4.62, 18.38, 31.44], [5.59, 15.18, 31.43], [1.6, 13.97, 30.72], [0.59, 17.2, 30.7], [2.4, 16.01, 30.04], [1.46, 19.2, 30.01], [3.51, 18.08, 29.26], [4.5, 14.84, 29.28], [0.8, 13.68, 28.6], [5.54, 16.94, 28.47], [1.53, 15.71, 27.91], [0.71, 18.99, 27.82], [2.27, 17.63, 27.18], [3.26, 14.59, 27.19], [4.17, 16.55, 26.6], [1.83, 12.24, 49.06], [4.71, 7.8, 48.5], [3.75, 11.18, 48.54], [5.25, 9.79, 47.86], [4.49, 13.1, 47.78], [0.46, 11.84, 47.22], [1.33, 8.69, 47.09], [3.47, 7.53, 46.4], [2.49, 10.7, 46.42], [4.53, 9.61, 45.67], [3.6, 12.79, 45.66], [5.42, 11.6, 44.98], [0.52, 8.4, 44.97], [2.37, 7.19, 44.26], [1.38, 10.42, 44.26], [3.47, 9.28, 43.55], [2.49, 12.49, 43.55], [4.57, 11.35, 42.86], [5.54, 8.13, 42.86], [5.42, 13.37, 42.12], [0.55, 10.15, 42.12], [2.38, 8.96, 41.39], [1.4, 12.17, 41.39], [3.48, 11.03, 40.7], [4.45, 7.82, 40.7], [4.58, 13.1, 40.0], [5.56, 9.89, 40.0], [1.53, 8.7, 39.27], [0.56, 11.91, 39.27], [2.39, 10.72, 38.54], [3.36, 7.5, 38.54], [3.49, 12.79, 37.85], [4.47, 9.58, 37.85], [0.69, 8.43, 37.15], [5.57, 11.65, 37.15], [1.55, 10.45, 36.42], [2.52, 7.24, 36.42], [2.4, 12.47, 35.69], [3.38, 9.26, 35.69], [5.45, 8.12, 34.99], [4.48, 11.33, 34.99], [0.7, 10.19, 34.3], [1.68, 6.98, 34.3], [1.56, 12.21, 33.57], [2.53, 9.0, 33.57], [4.36, 7.8, 32.84], [3.39, 11.02, 32.84], [5.46, 9.87, 32.14], [4.49, 13.09, 32.14], [0.73, 11.95, 31.44], [1.68, 8.75, 31.44], [3.53, 7.54, 30.73], [2.55, 10.77, 30.71], [4.35, 9.57, 30.06], [3.43, 12.77, 30.04], [5.49, 11.67, 29.28], [0.59, 8.38, 29.31], [2.71, 7.25, 28.61], [1.68, 10.52, 28.49], [3.47, 9.29, 27.92], [2.73, 12.59, 27.84], [4.27, 11.22, 27.24], [5.19, 8.14, 27.29], [0.31, 10.14, 26.67], [3.78, 5.81, 49.06], [0.81, 1.37, 48.5], [5.7, 4.75, 48.54], [1.35, 3.37, 47.86], [0.59, 6.67, 47.78], [2.41, 5.42, 47.22], [3.28, 2.26, 47.09], [5.42, 1.11, 46.4], [4.44, 4.28, 46.42], [0.63, 3.18, 45.67], [5.55, 6.37, 45.66], [1.52, 5.17, 44.98], [2.47, 1.97, 44.97], [4.32, 0.76, 44.26], [3.33, 3.99, 44.26], [5.42, 2.85, 43.55], [4.44, 6.06, 43.55], [0.67, 4.92, 42.86], [1.64, 1.71, 42.86], [1.52, 6.94, 42.12], [2.5, 3.73, 42.12], [4.33, 2.53, 41.39], [3.35, 5.75, 41.39], [5.43, 4.6, 40.7], [0.55, 1.39, 40.7], [0.68, 6.68, 40.0], [1.65, 3.46, 40.0], [3.49, 2.27, 39.27], [2.51, 5.48, 39.27], [4.34, 4.29, 38.54], [5.31, 1.08, 38.54], [5.44, 6.36, 37.85], [0.56, 3.15, 37.85], [2.64, 2.01, 37.15], [1.67, 5.22, 37.15], [3.5, 4.03, 36.42], [4.47, 0.81, 36.42], [4.35, 6.05, 35.69], [5.33, 2.83, 35.69], [1.55, 1.69, 34.99], [0.58, 4.9, 34.99], [2.65, 3.76, 34.3], [3.63, 0.55, 34.3], [3.51, 5.78, 33.57], [4.48, 2.57, 33.57], [0.46, 1.38, 32.84], [5.34, 4.59, 32.84], [1.56, 3.45, 32.14], [0.59, 6.66, 32.14], [2.67, 5.52, 31.44], [3.63, 2.33, 31.43], [5.48, 1.11, 30.72], [4.48, 4.33, 30.71], [0.43, 3.14, 30.01], [5.36, 6.31, 30.03], [1.56, 5.22, 29.25], [2.52, 1.97, 29.26], [4.66, 0.82, 28.59], [3.55, 4.07, 28.44], [5.38, 2.85, 27.88], [4.61, 6.13, 27.85], [0.28, 4.77, 27.15], [1.24, 1.71, 27.12], [2.17, 3.73, 26.52]], "relaxed_positions_A": [[0.01, 3.61, 6.94], [2.93, 6.03, 6.96], [4.4, 4.81, 8.21], [1.47, 4.81, 8.22], [0.01, 6.03, 9.47], [2.94, 3.58, 9.46], [2.92, 8.45, 10.01], [5.85, 1.19, 10.01], [1.46, 0.0, 11.3], [4.39, 19.28, 11.3], [2.93, 1.2, 12.57], [0.0, 8.45, 12.57], [0.0, 3.62, 13.01], [2.93, 6.02, 13.01], [4.39, 4.82, 14.29], [1.46, 4.82, 14.29], [0.0, 6.02, 15.58], [2.93, 3.62, 15.58], [2.93, 8.45, 16.02], [0.0, 1.2, 16.02], [1.46, 0.0, 17.3], [4.39, 0.0, 17.3], [2.93, 1.2, 18.58], [0.0, 8.45, 18.58], [0.0, 3.62, 19.02], [2.93, 6.02, 19.02], [4.4, 4.83, 20.3], [1.47, 4.81, 20.3], [0.01, 6.01, 21.58], [2.94, 3.64, 21.59], [2.8, 8.48, 21.83], [0.25, 1.62, 22.71], [1.72, 0.19, 23.73], [4.61, 0.18, 23.66], [3.19, 1.06, 25.22], [5.72, 8.37, 24.34], [0.01, 13.26, 6.94], [2.93, 15.67, 6.96], [4.4, 14.46, 8.21], [1.47, 14.45, 8.22], [0.01, 15.67, 9.47], [2.94, 13.22, 9.46], [2.92, 18.1, 10.01], [5.85, 10.83, 10.01], [1.46, 9.64, 11.3], [4.39, 9.64, 11.3], [2.93, 10.84, 12.57], [0.0, 18.09, 12.57], [0.0, 13.27, 13.01], [2.93, 15.66, 13.01], [4.39, 14.46, 14.29], [1.46, 14.46, 14.29], [0.0, 15.66, 15.58], [2.93, 13.27, 15.58], [2.93, 18.09, 16.02], [0.0, 10.84, 16.02], [1.46, 9.64, 17.3], [4.39, 9.64, 17.3], [2.93, 10.84, 18.58], [0.0, 18.09, 18.58], [0.0, 13.27, 19.02], [2.93, 15.66, 19.02], [4.39, 14.46, 20.3], [1.46, 14.47, 20.3], [5.84, 15.67, 21.58], [2.92, 13.29, 21.6], [3.13, 18.47, 22.24], [5.67, 10.98, 21.99], [1.3, 9.65, 23.1], [4.23, 9.65, 23.17], [2.73, 10.76, 24.5], [0.23, 18.0, 24.64], [5.72, 18.66, 49.05], [2.75, 14.22, 48.49], [1.79, 17.61, 48.54], [3.29, 16.22, 47.85], [2.53, 0.24, 47.78], [4.35, 18.27, 47.22], [5.22, 15.12, 47.08], [1.51, 13.96, 46.39], [0.52, 17.13, 46.41], [2.57, 16.04, 45.67], [1.64, 19.22, 45.65], [3.46, 18.03, 44.98], [4.41, 14.83, 44.96], [0.41, 13.61, 44.26], [5.27, 16.84, 44.25], [1.51, 15.7, 43.55], [0.53, 18.92, 43.55], [2.61, 17.78, 42.85], [3.58, 14.56, 42.85], [3.46, 0.51, 42.12], [4.44, 16.58, 42.12], [0.42, 15.39, 41.39], [5.29, 18.6, 41.39], [1.52, 17.46, 40.69], [2.49, 14.25, 40.69], [2.62, 0.25, 40.0], [3.6, 16.32, 40.0], [5.43, 15.12, 39.27], [4.45, 18.34, 39.27], [0.43, 17.14, 38.54], [1.4, 13.93, 38.54], [1.53, 19.22, 37.84], [2.5, 16.0, 37.84], [4.58, 14.86, 37.15], [3.61, 18.07, 37.15], [5.44, 16.88, 36.42], [0.56, 13.67, 36.42], [0.44, 18.9, 35.68], [1.41, 15.69, 35.68], [3.49, 14.55, 34.99], [2.52, 17.76, 34.99], [4.59, 16.62, 34.29], [5.57, 13.4, 34.29], [5.45, 18.64, 33.56], [0.57, 15.42, 33.56], [2.4, 14.23, 32.83], [1.43, 17.44, 32.83], [3.5, 16.3, 32.14], [2.53, 0.23, 32.14], [4.62, 18.38, 31.43], [5.58, 15.18, 31.43], [1.58, 13.97, 30.72], [0.58, 17.19, 30.7], [2.39, 16.0, 30.02], [1.45, 19.19, 29.99], [3.51, 18.09, 29.24], [4.5, 14.83, 29.28], [0.79, 13.68, 28.6], [5.53, 16.94, 28.47], [1.52, 15.7, 27.9], [0.7, 18.98, 27.82], [2.26, 17.62, 27.16], [3.24, 14.57, 27.19], [4.16, 16.53, 26.61], [1.82, 12.24, 49.05], [4.7, 7.8, 48.49], [3.74, 11.18, 48.54], [5.24, 9.79, 47.85], [4.48, 13.1, 47.78], [0.45, 11.84, 47.22], [1.32, 8.69, 47.08], [3.46, 7.53, 46.39], [2.48, 10.7, 46.41], [4.52, 9.61, 45.67], [3.59, 12.79, 45.65], [5.41, 11.6, 44.98], [0.51, 8.4, 44.96], [2.36, 7.19, 44.26], [1.37, 10.42, 44.25], [3.46, 9.28, 43.55], [2.48, 12.49, 43.55], [4.56, 11.35, 42.85], [5.53, 8.13, 42.85], [5.41, 13.37, 42.12], [0.54, 10.15, 42.12], [2.37, 8.96, 41.39], [1.39, 12.17, 41.39], [3.47, 11.03, 40.69], [4.44, 7.82, 40.69], [4.57, 13.1, 40.0], [5.55, 9.89, 40.0], [1.52, 8.7, 39.27], [0.55, 11.91, 39.27], [2.38, 10.72, 38.54], [3.35, 7.5, 38.54], [3.48, 12.79, 37.84], [4.46, 9.57, 37.84], [0.68, 8.43, 37.15], [5.56, 11.65, 37.15], [1.54, 10.45, 36.42], [2.51, 7.24, 36.42], [2.39, 12.47, 35.68], [3.37, 9.26, 35.68], [5.44, 8.12, 34.99], [4.47, 11.33, 34.99], [0.69, 10.19, 34.29], [1.67, 6.98, 34.29], [1.55, 12.21, 33.56], [2.52, 9.0, 33.56], [4.35, 7.8, 32.83], [3.38, 11.02, 32.83], [5.45, 9.87, 32.14], [4.48, 13.09, 32.14], [0.72, 11.95, 31.43], [1.68, 8.75, 31.43], [3.52, 7.54, 30.72], [2.54, 10.77, 30.71], [4.34, 9.56, 30.04], [3.42, 12.76, 30.02], [5.48, 11.67, 29.28], [0.59, 8.38, 29.3], [2.7, 7.25, 28.61], [1.67, 10.52, 28.49], [3.46, 9.28, 27.92], [2.72, 12.58, 27.84], [4.25, 11.21, 27.2], [5.17, 8.13, 27.25], [0.29, 10.14, 26.69], [3.77, 5.81, 49.05], [0.8, 1.37, 48.49], [5.69, 4.75, 48.54], [1.34, 3.37, 47.85], [0.58, 6.67, 47.78], [2.4, 5.42, 47.22], [3.27, 2.26, 47.08], [5.41, 1.11, 46.39], [4.43, 4.28, 46.41], [0.62, 3.18, 45.67], [5.54, 6.37, 45.65], [1.51, 5.17, 44.98], [2.46, 1.97, 44.96], [4.31, 0.76, 44.26], [3.32, 3.99, 44.25], [5.41, 2.85, 43.55], [4.43, 6.06, 43.55], [0.66, 4.92, 42.85], [1.63, 1.71, 42.85], [1.51, 6.94, 42.12], [2.49, 3.73, 42.12], [4.32, 2.53, 41.39], [3.34, 5.75, 41.39], [5.42, 4.6, 40.69], [0.54, 1.39, 40.69], [0.67, 6.68, 40.0], [1.64, 3.46, 40.0], [3.48, 2.27, 39.27], [2.5, 5.48, 39.27], [4.33, 4.29, 38.54], [5.3, 1.08, 38.54], [5.43, 6.36, 37.84], [0.55, 3.15, 37.84], [2.63, 2.01, 37.15], [1.66, 5.22, 37.15], [3.49, 4.02, 36.42], [4.46, 0.81, 36.42], [4.34, 6.05, 35.68], [5.32, 2.83, 35.68], [1.54, 1.69, 34.99], [0.57, 4.9, 34.99], [2.64, 3.76, 34.29], [3.62, 0.55, 34.29], [3.5, 5.78, 33.56], [4.47, 2.57, 33.56], [0.45, 1.37, 32.83], [5.33, 4.59, 32.83], [1.55, 3.45, 32.14], [0.58, 6.66, 32.14], [2.66, 5.51, 31.43], [3.62, 2.32, 31.42], [5.47, 1.11, 30.71], [4.47, 4.33, 30.7], [0.42, 3.13, 29.99], [5.35, 6.31, 30.01], [1.55, 5.23, 29.25], [2.51, 1.97, 29.25], [4.65, 0.83, 28.58], [3.55, 4.07, 28.44], [5.37, 2.84, 27.88], [4.6, 6.13, 27.85], [0.26, 4.77, 27.15], [1.22, 1.69, 27.09], [2.16, 3.74, 26.55]], "largest_force_eV_per_A": 0.026}, "notes_on_the_results": {"warnings": ["NaTlO₂'s bare levels, and so the dipole, are those of its partly filled plane, and may be far from a real surface's. So may the line-up, where the crystals hardly bond."]}, "run_times": ["structure search with the learned potential PET-MAD and D3 (264 atoms): 416 s on 16 vCPUs (Intel Xeon).", "r²SCAN+rVV10 potentials and edges of a bulk crystal in our DFT code, 2 runs (4 to 6 atoms): 6 to 12 s each on 16 vCPUs (AMD EPYC).", "HSE06 band edges of a bulk crystal in our DFT code, 2 runs (4 to 6 atoms): 7 to 11 s each on 16 vCPUs (AMD EPYC).", "r²SCAN+rVV10 relaxation of a slab in our DFT code (264 atoms): 1,470 s on 60 vCPUs (Intel Xeon).", "r²SCAN+rVV10 single point of a slab in our DFT code (264 atoms): 394 s on 60 vCPUs (Intel Xeon).", "r²SCAN+rVV10 relaxation of a slab in our DFT code, 2 runs (72 to 192 atoms): 136 to 1,271 s each on 16 vCPUs (Intel Xeon).", "r²SCAN+rVV10 single point of a slab in our DFT code, 2 runs (72 to 192 atoms): 91 to 421 s each on 16 vCPUs (Intel Xeon)."]}